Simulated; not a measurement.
{"formula": "Fr2TeS2", "space_group": "Cmc2_1", "property": "orbital make-up of the electronic states", "method": {"name": "r²SCAN+rVV10, with Löwdin's projections of the states", "program": "our DFT code", "known_error": "In our tests on 61 crystals, our DFT code and VASP agreed within 0.05 eV on a centre and 1 point on a share nine times in ten, but another choice of orbitals often changes a share by 10 to 60% of itself, and typically moves a centre by 0.1 eV, or by 0.3 for an early metal's d and 0.7 for a metal's p."}, "notes": ["Our DFT code projects the states on free atoms' orbitals, made orthogonal by Löwdin's method, and our own script averages over energy, so counts and shares are approximate.", "A shell's centre is the mean energy of the middle 80% of its filled states, over all its element's atoms, and its marks are the means around their 10% and 90% points. Its count includes its share of the bonds, so a formally empty shell has one too.", "Energies are from the valence-band top, and states are counted down to −17 eV. A shell may have gaps between its marks, so its centre is a mean and needn't be a level. Weight in a distant band can pull a mark far out, and the centre too.", "The shares of the highest filled and the lowest empty state are means over any states that are degenerate with them. Those within 0.3 eV can differ, since a flatter band nearby can outweigh that state.", "The rest of the states lies in shells that aren't named, such as most elements' outer s, or in no orbital, as between the atoms. Most metals' empty p shells aren't projected on, so their neighbours' counts and shares take in part of that weight.", "These states are calculated without spin–orbit coupling, which would split Te 5p.", "The remaining notes are on the crystal's structure and ground state.", "Nearly all the compounds of Fr from which the hull is built are copies of like elements' compounds, so a missing competing phase is likelier than usual.", "The gap in r²SCAN+rVV10 is typically 20 to 30% too narrow, by our tests."], "structure": {"cell": {"a": 7.781, "b": 11.631, "c": 8.235}, "sites": [["Fr", "4a", 0, 0.0667, 0], ["Fr", "4a", 0, 0.3994, 0.1955], ["Te", "4a", 0, 0.2799, 0.6545], ["S", "8b", 0.2369, 0.3318, 0.8293]], "relaxed_in": "r²SCAN+rVV10", "starting_structure": "a guess, made by putting other elements into another crystal's structure, with its cell estimated from like compounds, by learned potentials and a fit to DFT's volumes"}, "values": {"filled_shells": {"Te 5s": {"electrons_per_atom": 1.8, "centre_eV": -11.21, "lower_mark_eV": -13.9, "upper_mark_eV": -6.9}, "Te 5p": {"electrons_per_atom": 3.9, "centre_eV": null, "lower_mark_eV": null, "upper_mark_eV": -0.2}, "S 3p": {"electrons_per_atom": 4.9, "centre_eV": -2.01, "lower_mark_eV": -4.9, "upper_mark_eV": -0.6}}, "shares_within_0.3_eV_of_the_valence_band_top_percent": {"S 3p": 51, "Te 5p": 43, "Te 5s": 1, "the rest": 6}, "shares_within_0.3_eV_of_the_conduction_band_bottom_percent": {"Te 5p": 40, "S 3p": 36, "Te 5s": 6, "the rest": 18}, "shares_of_the_highest_filled_state_percent": {"S 3p": 53, "Te 5p": 43, "Te 5s": 1, "the rest": 3}, "shares_of_the_lowest_empty_state_percent": {"Te 5p": 39, "S 3p": 34, "Te 5s": 7, "the rest": 20}}, "ground_state": {"method": "r²SCAN+rVV10", "program": "our DFT code", "energy_above_hull_meV_per_atom": 0, "magnetic_order": "none"}, "notes_on_the_results": {"notes": ["Part of Te 5p lies far down, among the s bands, which pull its lower mark down to −8.1 eV, and can pull its centre too, which comes out at −2.99 eV, so neither is given as a value."]}, "run_times": {"this_property": ["Our DFT code, r²SCAN+rVV10 single point with density of states (10 atoms, 48 k-points, 567-point k-mesh for the density of states): 37 s on 16 vCPUs (AMD EPYC)."]}}